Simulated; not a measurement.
{"formula": "RbCeAuTe3", "space_group": "Cmcm", "property": "magnetic ground state among collinear orders", "method": {"name": "r²SCAN+rVV10", "program": "dft", "known_error": "On compounds of Ce, Yb and the actinides in our tests, it told rightly whether a magnet has a net moment or is an antiferromagnet in 29 of 41, and gave moments to 30 of 43 that have no magnetic order. Its competing phases and elements may have used any of our builds. Put on one zero, their energies agreed within 0.13 meV per atom in nine of ten, but about one magnetic run in fifty ended in another state."}, "notes": ["The values leave out spin–orbit coupling.", "r²SCAN leaves the 4f electron of trivalent Ce at the Fermi level, which can make an insulator a metal. A partly filled 4f shell has several states in r²SCAN, and a calculation can end in one that is up to 0.1 eV per atom above the lowest.", "Without spin–orbit coupling, a narrow gap in r²SCAN+rVV10 of a compound of Sb, Te, Hg or Tl can be too wide as well as too narrow.", "With spin–orbit coupling a gap in r²SCAN+rVV10 is usually too narrow, so it needn't be nearer the real one than the gap without."], "caution": "Some of these results are doubtful; see the notes after them.", "structure": {"cell": {"a": 4.425, "b": 15.911, "c": 11.432}, "sites": [["Rb", "4c", 0, 0.2477, 0.25], ["Ce", "4a", 0, 0, 0], ["Au", "4c", 0, 0.5372, 0.25], ["Te", "4c", 0, 0.9294, 0.25], ["Te", "8f", 0, 0.3681, 0.5499]], "relaxed_in": "r²SCAN+rVV10", "starting_structure": "a guess, made by putting other elements into another crystal's structure, and relaxing or resizing it with learned potentials"}, "values": {"magnetic_order": "none", "kind_of_order_is_decided_in_this_method": true, "net_moment_μB_per_formula_unit": 0.0}, "ground_state": {"method": "r²SCAN+rVV10", "program": "dft", "energy_above_hull_meV_per_atom": 11}, "notes_on_the_results": {"notes": ["No moments survive from a start with parallel spins.", "Its Ce comes out tetravalent, with no moment, which is doubtful in a compound without N, O, F or Cl: in our tests Ce was trivalent in all 30 such compounds that had a gap and a measured structure, though most of their formulas ask for that. So the real crystal, if it exists, may have moments on Ce, and then a narrower gap or none, whatever the method's usual error."]}}